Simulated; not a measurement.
{"title": "Diffusion of Ag through ε-TaN, as an interstitial", "series": ["Ag in conducting nitrides, between the sites", "Guests in ε-TaN, between the sites"], "method": "Plane-wave PAW DFT in our DFT code, in a neutral periodic cell of the ideal crystal, of fixed size, at 0 K, with no zero-point energy or spin–orbit coupling. The learned potential PET-OMat-S 1.0 proposed starting structures, and gives none of the values. r²SCAN relaxed them with quicker settings: a 2×2×2 k-mesh, a smearing of 0.2 eV, coarser grids, larger cores for a host's late metals, and plane waves that fade out around 390 eV. r²SCAN's energies are single points at those structures, on a 5×4×4 mesh (interpolated from a coarser one) with that cutoff at 510 eV and a search for lower electronic and magnetic states, and are extrapolated from a smearing of 0.1 eV to none. PBEsol, RPBE and optB86b-vdW gave single points on the coarse mesh, with spin only where r²SCAN has moments and with those structures stretched to each one's own lattice, and take r²SCAN's correction for the mesh. HSE06 did likewise at r²SCAN's lattice, for r²SCAN's lowest form and highest saddle alone, though a hybrid on so coarse a mesh is unreliable in a conductor. Tantalum has 13 valence electrons.", "search": "The potential found 14 forms and tried 88 paths between them. r²SCAN then made 19 relaxations, screened the saddles that could matter by single points, and made 17 climbing-image elastic bands, from bent starts. No saddle's vibrations were calculated. The search lets the guest push out a host atom that stays near, but adds no other defect to the ideal crystal. This is diffusion through the perfect lattice, while in a real film grain boundaries are often much faster.", "definitions": "The migration barrier is the highest saddle of the lowest path found on which the guest can travel without end, over the defect's lowest form. The highest saddle over the guest's own element is the solution energy plus the barrier. The guest comes from face-centred cubic Ag. A relaxation volume is by how much the defect would swell the crystal at a fixed shape (which the bulk modulus also assumes), and directions are on the conventional cell's three axes.", "known_errors": "Interstitials' barriers in compounds haven't been checked against measurements. In tests, a final mesh 1.6 times as dense moved 9 barriers by 0.01 eV on average (0.4% of their size, and 0.03 eV at most), and 21 vacancies' formation energies by 0.03 eV on average (1.4% of their size, and 0.13 eV at most). Cells of twice the size moved 14 barriers by 0.09 eV on average (3.0% of their size, and 0.39 eV at most), and 12 vacancies' formation energies by 0.07 eV on average (2.3% of their size, and 0.29 eV at most). VASP in our DFT code's place moved 7 barriers by 0.01 eV on average (0.3% of their size, and 0.02 eV at most), and 4 vacancies' formation energies by 0.01 eV on average (0.3% of their size, and 0.02 eV at most). The search can miss a lower path or form. Of 53 routes that a test searched again, twice as hard and with other potentials, 4 ended with a saddle or a resting form over 0.1 eV lower, and 2 with one that much higher, by up to 23% of the barrier. ", "host": {"name": "ε-TaN", "structure": "the hexagonal ε phase", "space_group": "P-62m (189)", "r²SCAN lattice constants, Å": [5.201, 5.201, 2.909], "r²SCAN bulk modulus, GPa": 324, "supercell": "270 sites, at least 14.55 Å from their images", "formation energy, eV per atom": {"r²SCAN": -1.35, "PBEsol": -1.34, "RPBE": -0.98, "optB86b-vdW": -1.34}, "r²SCAN mean Bader charges, e": {"Ta": 1.72, "N": -1.72}, "r²SCAN chemical potentials, in eV from the pure elements'": {"Ta-rich": {"Ta": 0.0, "N": -2.7}, "N-rich": {"Ta": -2.7, "N": 0.0}}}, "values": {"migration barrier, eV": {"r²SCAN": 2.96, "PBEsol": 2.92, "RPBE": 2.67, "optB86b-vdW": 2.83, "HSE06": 3.27}, "solution energy, eV": {"r²SCAN": 10.4, "PBEsol": 9.87, "RPBE": 9.78, "optB86b-vdW": 9.82}, "highest saddle over the guest's own element, eV": {"r²SCAN": 13.36, "PBEsol": 12.79, "RPBE": 12.45, "optB86b-vdW": 12.65}, "directions": "That barrier is for travel within the (0 0 1) plane or any equivalent.", "migration barrier in all three dimensions, eV": {"r²SCAN": 3.0, "PBEsol": 3.05, "RPBE": 2.75, "optB86b-vdW": 2.9}, "with the guest never resting on a host atom's site": {"lowest such form over the lowest of all, eV": {"r²SCAN": 0.63, "PBEsol": 0.74, "RPBE": 0.57, "optB86b-vdW": 0.66}, "migration barrier from that form, eV": {"r²SCAN": 2.33, "PBEsol": 2.3, "RPBE": 2.1, "optB86b-vdW": 2.23}}, "agreement": "r²SCAN, PBEsol, RPBE and optB86b-vdW put the migration barrier from 2.67 to 2.96 eV, a spread of 10% of r²SCAN's value."}, "rates": {"about": "Each is log₁₀ of a rate in s⁻¹, as ν exp(−E/kT) with that functional's energy. ν is 1.7 THz, the frequency in a sine-shaped well of the limiting hop's r²SCAN height, length and mass. That leaves out the entropy and the number of equivalent hops, which can add two or more decades, and an error of 0.1 eV is 0.75 decades at 400 °C.", "one interstitial's passages over the highest saddle": {"100 °C": {"r²SCAN": -27.8, "PBEsol": -27.2, "RPBE": -23.8, "optB86b-vdW": -26.1}, "400 °C": {"r²SCAN": -9.9, "PBEsol": -9.6, "RPBE": -7.7, "optB86b-vdW": -9.0}, "800 °C": {"r²SCAN": -1.7, "PBEsol": -1.5, "RPBE": -0.3, "optB86b-vdW": -1.1}}}, "the lowest form, in r²SCAN": {"form": "The guest is on a site of N, 0.48 Å from its centre. Empty or shared site: Ta (1.6 Å from the guest). An atom of N (2.1 Å from the guest) lies off the sites, 2.05 Å from an atom of Ta. An atom of Ta (2.3 Å from the guest) lies off the sites, 2.02 Å from an atom of N.", "guest's nearest atoms' distances, Å": {"N": [2.14, 2.74], "Ta": [2.35, 2.41, 2.5, 2.56, 2.57]}, "guest's Bader charge, e": -0.75, "guest's Bader volume, Å³": 16.1, "guest's moment, μB": 0.0, "relaxation volume, Å³": 21.2, "atoms around the guest (x y z from it, Å)": "N -0.47 -1.45 -1.49; Ta 1.03 -2.09 -0.26; Ta 0.84 1.79 1.38; Ta -2.08 0.07 1.38; Ta 0.83 1.73 -1.69; Ta -1.97 0.06 -1.64; N 2.36 1.38 -0.17; N -0.32 0.39 2.77; N -2.54 -1.44 -0.11; Ta 0.70 -1.41 2.69; N -0.26 0.42 -3.12; N 0.21 3.15 -0.17; N -2.95 1.30 -0.16; N 2.96 -1.47 -0.17"}, "the highest saddle, in r²SCAN": {"on a hop in which": "the guest moves 4.22 Å, an atom of Ta moves 1.09 Å and an atom of Ta moves 1.08 Å", "guest's nearest atoms' distances, Å": {"N": [2.01, 2.02], "Ta": [2.4, 2.4]}, "guest's Bader charge, e": 0.05, "guest's Bader volume, Å³": 13.9, "guest's moment, μB": 0.0, "relaxation volume, Å³": 27.1, "atoms around the guest (x y z from it, Å)": "N 0.40 -0.70 -1.85; N 0.40 -0.70 1.85; Ta -2.06 -1.23 0.00; Ta 2.10 1.17 0.00; N 0.83 2.22 -1.50; N 0.83 2.22 1.50; N -2.34 0.38 -1.50; N -2.34 0.38 1.50; Ta -1.23 2.13 -1.47; Ta -1.23 2.13 1.47; Ta 1.36 -2.36 -1.48; Ta 1.36 -2.36 1.48; Ta 1.39 0.67 -2.96; Ta 1.39 0.67 2.96; Ta -1.29 -0.88 -2.96; Ta -1.29 -0.88 2.96; N 3.05 0.38 -1.61; N 3.05 0.38 1.61; N -1.86 -2.46 -1.61; N -1.86 -2.46 1.61"}, "path": {"about": "Energies here are r²SCAN's with the quicker settings, over form A, which is the lowest with the final ones. These hops can be repeated without end, and each round advances the guest by 2.6 Å along [0 1 0] on average.", "forms": {"A": {"energy, eV": 0.0, "form": "The guest is on a site of N, 0.48 Å from its centre. Empty or shared site: Ta (1.6 Å from the guest). An atom of N (2.1 Å from the guest) lies off the sites, 2.05 Å from an atom of Ta. An atom of Ta (2.3 Å from the guest) lies off the sites, 2.02 Å from an atom of N."}, "B": {"energy, eV": 1.35, "form": "The guest lies off the sites, 1.28 Å from the nearest. Empty or shared site: Ta (1.3 Å from the guest). An atom of Ta (2.3 Å from the guest) lies off the sites, 2.04 Å from an atom of N."}}, "hops": [{"from": "B", "to": "B", "in which": "the guest moves 4.22 Å, an atom of Ta moves 1.09 Å and an atom of Ta moves 1.08 Å", "top, eV": 2.8}]}, "run_times": ["r²SCAN relaxation of the perfect supercell, in our DFT code (270 atoms): 568 s on 16 vCPUs (AMD EPYC).", "r²SCAN single points at the full cutoff, on the fine mesh with a search for lower electronic states, and on the coarse mesh, in our DFT code (270 atoms): 63 s on one H200.", "single points in PBEsol, RPBE, optB86b-vdW, in our DFT code (270 atoms): 1,193 s on 8 vCPUs (AMD EPYC).", "relaxations of a reference crystal or molecule in each functional, in our DFT code, 8 runs (1 to 6 atoms): 5 to 84 s each on 8 vCPUs (AMD EPYC, Intel Xeon).", "a search for forms and paths with the learned potential PET-OMat-S 1.0, which only proposes structures (271 atoms): 4,594 s on 8 vCPUs (AMD EPYC).", "a stretch of the search for the lowest path, which is many r²SCAN relaxations and elastic bands, in our DFT code, 14 runs (271 atoms): 2,743 to 10,055 s each on 16 vCPUs (AMD EPYC, Intel Xeon).", "a stretch of the search for the lowest path, which is many r²SCAN relaxations and elastic bands, in our DFT code (271 atoms): 162 s on one H100.", "r²SCAN single points at the full cutoff, on the fine mesh with a search for lower electronic states, and on the coarse mesh, in our DFT code, 5 runs (271 atoms): 76 to 172 s each on one H100.", "single points in PBEsol, RPBE, optB86b-vdW, in our DFT code (271 atoms): 82 s on one H100.", "single points in HSE06, in our DFT code (271 atoms): 234 s on one H100."]}